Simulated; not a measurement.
{"formula": "RaN2", "space_group": "C2/c", "property": "phonon spectrum", "method": {"name": "harmonic phonons by finite displacements in r²SCAN", "program": "The DFT code for the forces and phonopy 4.13 for the interpolation, with our own scripts for the force constants and sums", "known_error": "In our tests on crystals that r²SCAN makes magnetic metals, the highest optical frequency at Γ, without any longitudinal shift, was typically 4% from the measured one and at worst 19% (12 crystals), but it gave a stable ferromagnet (hcp Co) a large imaginary mode in two programs."}, "notes": ["The force constants are from frozen waves at 8 distinct wavevectors, on a superlattice that is at least 8 Å across.", "Its magnetic state has less symmetry than its space group, as has any distortion that comes with it, which can split modes, and where it makes two kinds of one named point, the softer is listed.", "The electrons are smeared by 0.15 eV, which weakens any anomaly that comes from the Fermi surface.", "On a superlattice under 10 Å across the displacements may be off by 5% or more, since it has few of the long waves on which they rest.", "The sums over the modes are given whether or not the crystal survives to each temperature, and leave out anharmonicity, thermal expansion, the electrons' part and the spins' part.", "The k-points can move a metal's low modes far: in our tests a denser mesh raised one by half in one metal, and made a large imaginary one real in another.", "The spectrum is that of this magnetic state, and weak moments that the real metal lacks could hide an instability.", "An instability that the Fermi surface causes between the calculated wavevectors could be missed, as could a weak one to a uniform strain.", "The Debye temperature is that of a Debye spectrum with the same mean frequency, and can lie far from the usual one, which rests on the sound waves.", "The dispersion's lines are in the reciprocal axes of the conventional cell, and run from Γ up to the wave that doubles the primitive cell. A point with * is interpolated, which is least sure for the lowest branches, and can make a real mode imaginary. On a superlattice under 10 Å across, a low mode with * can be off by half or more, as one was in our test of HfVGe. The moments make some equivalent directions unlike. Each line is only one of those, and its indices don't say which.", "Wavevectors q are in the reciprocal axes of the conventional cell.", "The vibrations are calculated without spin–orbit coupling, which can shift them with such heavy atoms.", "The remaining notes are on the crystal's structure and ground state.", "Nearly all the compounds of Ra from which the hull is built are copies of like elements' compounds, so a missing competing phase is likelier than usual."], "caution": "The crystal's structure or ground state is in some doubt; see the notes after the results.", "values": {"has_imaginary_modes": false, "highest_frequency_cm-1": 1538, "optical_frequencies_at_gamma_cm-1": [67, 78, 98, 183, 196, 207, 228, 274, 293, 311, 312, 315, 348, 1464, 1538], "frequencies_at_zone_boundary_cm-1": {"q = (0, 0, 1/2)": [44, 44, 54, 55, 69, 74, 191, 197, 219, 225, 286, 299, 307, 308, 314, 347, 1486, 1488], "q = (1/2, 1/2, 1/2)": [55, 60, 67, 74, 88, 90, 179, 194, 202, 229, 260, 292, 299, 327, 337, 349, 1416, 1440], "q = (1, 0, 0)": [58, 62, 66, 78, 85, 86, 182, 191, 214, 237, 265, 290, 307, 316, 343, 368, 1402, 1428], "q = (1/2, 1/2, 0)": [58, 66, 67, 76, 88, 90, 185, 196, 219, 224, 266, 278, 317, 322, 324, 361, 1395, 1449], "q = (1, 0, 1/2)": [63, 65, 74, 77, 80, 85, 187, 191, 229, 231, 269, 273, 309, 316, 341, 367, 1403, 1425]}, "dispersion_cm-1": {"(ζ, 0, 0)": {"ζ = 0": [0, 0, 0, 67, 78, 98, 183, 196, 207, 228, 274, 293, 311, 312, 315, 348, 1464, 1538], "ζ = 1/4*": [23, 26, 37, 71, 78, 93, 185, 195, 212, 226, 267, 296, 303, 314, 321, 353, 1458, 1520], "ζ = 1/2*": [45, 48, 63, 75, 78, 84, 187, 191, 221, 225, 264, 286, 302, 315, 333, 361, 1445, 1473], "ζ = 3/4*": [60, 62, 64, 75, 81, 85, 185, 190, 216, 234, 270, 280, 305, 316, 341, 367, 1421, 1435], "ζ = 1": [58, 62, 66, 78, 85, 86, 182, 191, 214, 237, 265, 290, 307, 316, 343, 368, 1402, 1428]}, "(0, ζ, 0)": {"ζ = 0": [0, 0, 0, 67, 78, 98, 183, 196, 207, 228, 274, 293, 311, 312, 315, 348, 1464, 1538], "ζ = 1/4*": [34, 37, 57, 70, 83, 88, 188, 194, 216, 224, 267, 276, 308, 318, 324, 351, 1453, 1495], "ζ = 1/2*": [60, 68, 71, 77, 79, 89, 190, 193, 207, 220, 263, 285, 301, 327, 333, 358, 1418, 1435], "ζ = 3/4*": [68, 72, 73, 80, 83, 85, 188, 192, 217, 229, 258, 271, 307, 331, 340, 366, 1398, 1424], "ζ = 1": [58, 62, 66, 78, 85, 86, 182, 191, 214, 237, 265, 290, 307, 316, 343, 368, 1402, 1428]}, "(0, 0, ζ)": {"ζ = 0": [0, 0, 0, 67, 78, 98, 183, 196, 207, 228, 274, 293, 311, 312, 315, 348, 1464, 1538], "ζ = 1/8*": [13, 15, 19, 66, 77, 95, 185, 196, 208, 227, 275, 294, 310, 312, 314, 348, 1465, 1533], "ζ = 1/4*": [25, 29, 36, 63, 73, 89, 188, 197, 212, 227, 278, 296, 309, 312, 313, 348, 1469, 1519], "ζ = 3/8*": [36, 40, 50, 58, 69, 81, 190, 197, 217, 226, 283, 298, 307, 310, 314, 347, 1476, 1503], "ζ = 1/2": [44, 44, 54, 55, 69, 74, 191, 197, 219, 225, 286, 299, 307, 308, 314, 347, 1486, 1488]}}, "density_of_states": {"bin_width_cm-1": 100, "percent_of_modes": [33, 10, 24, 22, 0, 0, 0, 0, 0, 0, 0, 0, 0, 1, 10, 0]}, "mean_frequency_cm-1": 332, "mean_frequency_by_element_cm-1": {"Ra": 75, "N": 461}, "debye_temperature_of_the_mean_frequency_K": 637, "widest_gap_cm-1": 1024, "branch_groups": [{"branches": 6, "range_cm-1": [0, 98], "kinetic_energy_percent": {"Ra": 97}}, {"branches": 10, "range_cm-1": [175, 368], "kinetic_energy_percent": {"N": 98}}, {"branches": 2, "range_cm-1": [1392, 1538], "kinetic_energy_percent": {"N": 100}}], "zero_point_energy_meV_per_atom": 61.8, "vibrational_free_energy_meV_per_atom": {"50 K": 61, "100 K": 57, "200 K": 40, "298 K": 14, "600 K": -104, "1000 K": -315}, "vibrational_entropy_J_per_K_mol_atoms": {"50 K": 4.3, "100 K": 10.8, "200 K": 21.6, "298 K": 29.4, "600 K": 44.5, "1000 K": 56.5}, "isochoric_heat_capacity_J_per_K_mol_atoms": {"50 K": 6.7, "100 K": 12.5, "200 K": 18.4, "298 K": 20.4, "600 K": 22.8, "1000 K": 23.9}, "isochoric_specific_heat_at_298_K_J_per_g_K": 0.241, "mean_on_site_force_constant_N_per_m": {"Ra": 91, "N": 337}, "rms_displacement_along_one_axis_at_298_K_Å": {"Ra": 0.098, "N": 0.111}, "rms_displacement_along_one_axis_at_0_K_Å": {"Ra": 0.034, "N": 0.066}, "rms_displacement_by_axis_at_298_K_Å": {"Ra": {"a": 0.095, "b": 0.093, "c": 0.105}, "N": {"a": 0.109, "b": 0.106, "c": 0.117}}}, "structure": {"cell": {"a": 7.377, "b": 4.533, "c": 7.558, "beta": 105.34}, "sites": [["Ra", "4e", 0, 0.1993, 0.25], ["N", "8f", 0.204, 0.3526, 0.9563]], "relaxed_in": "r²SCAN", "starting_structure": "a guess, made by putting other elements into another crystal's structure, with its cell estimated from like compounds, by learned potentials and a fit to DFT's volumes"}, "ground_state": {"method": "r²SCAN", "program": "dft", "energy_above_hull_meV_per_atom": 0, "magnetic_order": "antiferromagnetic"}, "notes_on_the_results": {"notes": ["The zone's boundary is listed only where a wave doubles the cell. The softest mode there has 95% of its kinetic energy on Ra.", "The forces are those of its calculated antiferromagnetic order at 0 K.", "The remaining notes are on the crystal's structure and ground state.", "Only some starts reach its moments, and DFT often gives such a metal moments that the real one lacks, so this one's may not be real.", "In its magnetic order, a distortion strains the crystal by up to 0.5%, which is averaged out in the structure that is given."]}, "run_times": {"this_property": ["r²SCAN single point, 82 runs (spin-polarised): from 90 s (12 atoms, 432 k-points) to 12 min (24 atoms, 216 k-points) on 16 vCPUs (Intel Xeon), summing to 7.6 h.", "phonopy, phonon spectrum and thermal properties from given force constants (6 atoms): 2 s on 4 vCPUs (AMD EPYC).", "phonopy, phonon density of states from given force constants (6 atoms): 2 s on 4 vCPUs (AMD EPYC).", "phonopy, phonon dispersion from given force constants (6 atoms): 2 s on 4 vCPUs (AMD EPYC).", "Together these used 122 vCPU-hours."]}}